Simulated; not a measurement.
{"formula": "La3YTe6", "space_group": "Pnnm", "property": "band gap", "method": {"name": "HSE06, without phonons or spin–orbit coupling, but for the values that name the coupling", "program": "dft", "known_error": "In our tests on 27 semiconductors to which it gave under 1 eV, HSE06 missed the measured gap by 0.2 eV on average."}, "notes": ["The change that spin–orbit coupling makes to the gap is from HSE06 made self-consistent with it.", "The gap with the coupling is the one to compare with measurement.", "In our tests on 16 gaps under 4 eV, HSE06 with the coupling was 0.2 eV narrower than measured on average, and it can be 1 eV narrower in an ionic crystal.", "The remaining notes are on the crystal's structure and ground state.", "The ground state's band edges weren't searched for again with spin–orbit coupling, so its gap with that may be too wide. The ground state's two gaps alone don't show whether spin–orbit coupling has inverted the bands."], "caution": "Some of these results are doubtful; see the notes after them.", "structure": {"cell": {"a": 15.744, "b": 19.221, "c": 4.44}, "sites": [["La", "4g", 0.2499, 0.1, 0], ["La", "4g", 0.3212, 0.8493, 0], ["La", "4g", 0.4499, 0.2803, 0], ["Y", "2a", 0, 0, 0], ["Y", "2c", 0, 0.5, 0], ["Te", "4g", 0.1044, 0.2445, 0], ["Te", "4g", 0.1262, 0.8878, 0], ["Te", "4g", 0.1885, 0.7112, 0], ["Te", "4g", 0.1909, 0.4765, 0], ["Te", "4g", 0.4072, 0.581, 0], ["Te", "4g", 0.4745, 0.1075, 0]], "relaxed_in": "r²SCAN+rVV10", "starting_structure": "a guess, made by putting other elements into another crystal's structure, and relaxing or resizing it with learned potentials"}, "values": {"band_gap_eV": 0.49, "gap_type": "direct", "valence_top_at": "Γ", "conduction_bottom_at": "Γ", "least_direct_gap_eV": 0.49, "band_gap_with_spin_orbit_eV": 0.29, "least_direct_gap_with_spin_orbit_eV": 0.29}, "ground_state": {"method": "r²SCAN+rVV10", "program": "dft", "energy_above_hull_meV_per_atom": 0, "band_gap_eV": 0.27, "band_gap_with_spin_orbit_eV": 0.12, "magnetic_order": "none"}, "notes_on_the_results": {"notes": ["In so narrow a gap the coupling may have inverted the bands, which this calculation doesn't check."]}, "run_times": {"this_property": ["HSE06 single point with band energies, 3 runs (40 atoms): from 57 s (4 k-points, bands at 3 k-points) to 2.2 min (10 k-points, bands at 5 k-points) on 32 vCPUs (Intel Xeon), summing to 4.7 min.", "HSE06 single point (40 atoms, 10 k-points): 75 s on 32 vCPUs (Intel Xeon).", "HSE06+SOC single point (40 atoms, 10 k-points): 26 min on 32 vCPUs (Intel Xeon).", "HSE06+SOC single point with band energies, 2 runs (40 atoms, 10 k-points, bands at 5 k-points): 32 to 34 min each on 32 vCPUs (Intel Xeon).", "Together these used 52 vCPU-hours."]}}